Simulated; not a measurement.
{"series": "added H, on bare amorphous InGaZnO₄", "what_changes": "the coverage", "about": "These values are gathered from the members' own records, and the series may have further members that aren't given here. A pair of members is compared in the methods that have both. The methods disagree on it if two put it in opposite orders, each by more than any stated margin, and it's otherwise too close to tell if one is within that margin. Signs are counted likewise. A percentage is null where the mean size is within the margin. Agreement between methods doesn't show that they're right.", "quantities": [{"quantity": "the mean energy of 1/2 H₂(g) → H(surface), in eV", "methods_and_checks": ["r²SCAN+rVV10, on the lowest structures that a search on learned potentials and DFT's relaxations found. A mean or a change counts from the starting surface. RPBE, rev-vdW-DF2 and HSE06 are single points on the r²SCAN+rVV10 structures and lattice, and of those only rev-vdW-DF2 has dispersion. The cell keeps the untreated lattice, so a modified layer can be strained. Energies have no zero-point, thermal or spin–orbit terms, and none is a barrier. These values haven't been checked against measurements."], "members": [{"member": "3.4 per nm²", "note": "Back bonds broken in the cell: 5. Added atoms that lie beneath a neighbour, other than H on N, O or a halogen: 0. Atoms other than H, N, O, S and halogens that lie over 1.2 Å from the starting places that they best match: 1 Ga (up to 1.8 Å) and 1 In (up to 1.3 Å). New bonds among the surface's own atoms: 2 Ga–O and 3 Zn–O.", "r²SCAN+rVV10": -0.84, "RPBE": -0.71, "rev-vdW-DF2": -0.84, "HSE06": -0.83}, {"member": "5.2 per nm²", "note": "Back bonds broken in the cell: 7. Added atoms that lie beneath a neighbour, other than H on N, O or a halogen: 0. Atoms other than H, N, O, S and halogens that lie over 1.2 Å from the starting places that they best match: 1 Ga (up to 1.7 Å) and 1 In (up to 1.4 Å). New bonds among the surface's own atoms: 2 Ga–O, 1 In–O and 3 Zn–O.", "r²SCAN+rVV10": -0.62, "RPBE": -0.41, "rev-vdW-DF2": -0.58, "HSE06": -0.58}, {"member": "6.9 per nm²", "note": "Back bonds broken in the cell: 8. Added atoms that lie beneath a neighbour, other than H on N, O or a halogen: 0. Atoms other than H, N, O, S and halogens that lie over 1.2 Å from the starting places that they best match: 1 In (up to 1.3 Å) and 1 Zn (up to 1.9 Å). New bonds among the surface's own atoms: 2 In–O, 2 Zn–O and 1 Zn–Zn.", "r²SCAN+rVV10": -0.52, "RPBE": -0.41, "rev-vdW-DF2": -0.51, "HSE06": -0.52}, {"member": "12.0 per nm²", "note": "Back bonds broken in the cell: 12. Added atoms that lie beneath a neighbour, other than H on N, O or a halogen: 0. Atoms other than H, N, O, S and halogens that lie over 1.2 Å from the starting places that they best match: 3 Ga (up to 2.1 Å; 1 lifted by over 1.5 Å, and at most 1.6), 1 In (up to 1.4 Å) and 1 Zn (up to 1.6 Å). New bonds among the surface's own atoms: 1 Ga–In, 2 In–O, 3 Zn–O and 1 Zn–Zn. Formed, and still on the surface: 1 H₂O (1 bonded to an atom of the surface).", "r²SCAN+rVV10": -0.38, "RPBE": -0.29, "rev-vdW-DF2": -0.37, "HSE06": -0.4}, {"member": "15.5 per nm²", "note": "Back bonds broken in the cell: 17. Added atoms that lie beneath a neighbour, other than H on N, O or a halogen: 0. Atoms other than H, N, O, S and halogens that lie over 1.2 Å from the starting places that they best match: 2 Ga (up to 2.2 Å; 1 lifted by over 1.5 Å, and at most 1.7), 1 In (up to 3.2 Å; 1 lifted by over 1.5 Å, and at most 1.6) and 2 Zn (up to 4.1 Å). New bonds among the surface's own atoms: 1 Ga–In, 2 In–O, 3 Zn–O and 2 Ga–O. Formed, and still on the surface: 1 H₂O (1 bonded to an atom of the surface). Its own record lists a doubt.", "r²SCAN+rVV10": -0.29, "RPBE": -0.21, "rev-vdW-DF2": -0.3, "HSE06": -0.3}], "agreement": {"margin": 0.03, "all methods": {"on_each_member's_sign": {"agree": 5, "disagree": 0}, "on_each_pair's_order": {"agree": 9, "disagree": 0, "too_close_to_tell": 1}}, "RPBE against r²SCAN+rVV10": {"on_each_member's_sign": {"agree": 5, "disagree": 0}, "on_each_pair's_order": {"agree": 9, "disagree": 0, "too_close_to_tell": 1}, "mean_difference": 0.124, "mean_absolute_difference_as_percent_of_the_mean_size": 23.4, "mean_absolute_difference_in_changes_between_members_as_percent_of_their_mean_size": 22.4}, "rev-vdW-DF2 against r²SCAN+rVV10": {"on_each_member's_sign": {"agree": 5, "disagree": 0}, "on_each_pair's_order": {"agree": 10, "disagree": 0}, "mean_difference": 0.01, "mean_absolute_difference_as_percent_of_the_mean_size": 2.6, "mean_absolute_difference_in_changes_between_members_as_percent_of_their_mean_size": 8.2}, "HSE06 against r²SCAN+rVV10": {"on_each_member's_sign": {"agree": 5, "disagree": 0}, "on_each_pair's_order": {"agree": 10, "disagree": 0}, "mean_difference": 0.004, "mean_absolute_difference_as_percent_of_the_mean_size": 3.0, "mean_absolute_difference_in_changes_between_members_as_percent_of_their_mean_size": 10.4}}}, {"quantity": "the rise of the vacuum level over the slab's inside, in eV", "methods_and_checks": ["r²SCAN+rVV10, on the lowest structures that a search on learned potentials and DFT's relaxations found. A mean or a change counts from the starting surface. RPBE, rev-vdW-DF2 and HSE06 are single points on the r²SCAN+rVV10 structures and lattice, and of those only rev-vdW-DF2 has dispersion. The cell keeps the untreated lattice, so a modified layer can be strained. Energies have no zero-point, thermal or spin–orbit terms, and none is a barrier. These values haven't been checked against measurements. A rebuilt layer's shift of levels depends on the structure that its search ended in, which all the methods share. In 76 such layers a second search moved it by a mean 22% (0.24 eV) in r²SCAN+rVV10, and by up to 2 eV, with a change of sign. It moved 78 plain overlayers' shifts by a mean 4%, and seven of those by 0.05 to 0.5 eV."], "members": [{"member": "3.4 per nm²", "r²SCAN+rVV10": -0.79, "RPBE": -0.78, "rev-vdW-DF2": -0.84, "HSE06": -0.81}, {"member": "5.2 per nm²", "r²SCAN+rVV10": -0.9, "RPBE": -0.89, "rev-vdW-DF2": -0.98, "HSE06": -0.91}, {"member": "6.9 per nm²", "r²SCAN+rVV10": -0.5, "RPBE": -0.47, "rev-vdW-DF2": -0.56, "HSE06": -0.52}, {"member": "12.0 per nm²", "r²SCAN+rVV10": -0.81, "RPBE": -0.76, "rev-vdW-DF2": -0.9, "HSE06": -0.83}, {"member": "15.5 per nm²", "note": "Its own record lists a doubt.", "r²SCAN+rVV10": -0.62, "RPBE": -0.62, "rev-vdW-DF2": -0.77, "HSE06": -0.55}], "agreement": {"margin": 0.03, "all methods": {"on_each_member's_sign": {"agree": 5, "disagree": 0}, "on_each_pair's_order": {"agree": 8, "disagree": 0, "too_close_to_tell": 2}}, "RPBE against r²SCAN+rVV10": {"on_each_member's_sign": {"agree": 5, "disagree": 0}, "on_each_pair's_order": {"agree": 9, "disagree": 0, "too_close_to_tell": 1}, "mean_difference": 0.02, "mean_absolute_difference_as_percent_of_the_mean_size": 2.8, "mean_absolute_difference_in_changes_between_members_as_percent_of_their_mean_size": 12.1}, "rev-vdW-DF2 against r²SCAN+rVV10": {"on_each_member's_sign": {"agree": 5, "disagree": 0}, "on_each_pair's_order": {"agree": 9, "disagree": 0, "too_close_to_tell": 1}, "mean_difference": -0.086, "mean_absolute_difference_as_percent_of_the_mean_size": 11.9, "mean_absolute_difference_in_changes_between_members_as_percent_of_their_mean_size": 23.2}, "HSE06 against r²SCAN+rVV10": {"on_each_member's_sign": {"agree": 5, "disagree": 0}, "on_each_pair's_order": {"agree": 8, "disagree": 0, "too_close_to_tell": 2}, "mean_difference": 0.0, "mean_absolute_difference_as_percent_of_the_mean_size": 3.9, "mean_absolute_difference_in_changes_between_members_as_percent_of_their_mean_size": 19.2}}}, {"quantity": "the energy to take off H₂O(g), in eV", "methods_and_checks": ["r²SCAN+rVV10. Each value is one local removal from the lowest structure that a search found, with ligands from within 5 Å. What stays behind was only relaxed, so a value is an upper bound, and can jump by several eV between members with the atom that was within reach and how well its hole heals. All the methods share those structures, so their agreement doesn't make such a jump a trend in etching. None has been checked against a measurement. RPBE, rev-vdW-DF2 and HSE06 are single points on the r²SCAN+rVV10 structures and lattice, and of those only rev-vdW-DF2 has dispersion. The cell keeps the untreated lattice, so a modified layer can be strained. Energies have no zero-point, thermal or spin–orbit terms, and none is a barrier."], "members": [{"member": "3.4 per nm²", "note": "Bonds cut: 1 In–O, 1 Ga–O and 1 O–H. It had 1 of its 2 ligands, and took 1 from other atoms.", "r²SCAN+rVV10": 2.11, "RPBE": 1.45, "rev-vdW-DF2": 2.06, "HSE06": 1.75}, {"member": "5.2 per nm²", "note": "Bonds cut: 2 Ga–O, 1 Zn–O, 1 Ga–H and 1 O–H. It had none of its 2 ligands, and took 2 from other atoms.", "r²SCAN+rVV10": 1.83, "RPBE": 0.89, "rev-vdW-DF2": 1.44, "HSE06": 1.46}, {"member": "6.9 per nm²", "note": "Bonds cut: 2 In–O and 1 O–H. It had 1 of its 2 ligands, and took 1 from other atoms.", "r²SCAN+rVV10": 0.96, "RPBE": 0.48, "rev-vdW-DF2": 0.84, "HSE06": 0.77}, {"member": "12.0 per nm²", "note": "Bonds cut: 1 Zn–O. It had 2 of its 2 ligands already.", "r²SCAN+rVV10": 1.37, "RPBE": 0.65, "rev-vdW-DF2": 1.23, "HSE06": 1.02}, {"member": "15.5 per nm²", "note": "Bonds cut: 1 In–O, 1 Ga–O and 1 O–H. It had 1 of its 2 ligands, and took 1 from other atoms. Its own record lists a doubt.", "r²SCAN+rVV10": 1.26, "RPBE": 0.76, "rev-vdW-DF2": 1.26, "HSE06": 1.3}], "agreement": {"margin": 0.03, "all methods": {"on_each_member's_sign": {"agree": 5, "disagree": 0}, "on_each_pair's_order": {"agree": 9, "disagree": 1}}, "RPBE against r²SCAN+rVV10": {"on_each_member's_sign": {"agree": 5, "disagree": 0}, "on_each_pair's_order": {"agree": 9, "disagree": 1}, "mean_difference": -0.66, "mean_absolute_difference_as_percent_of_the_mean_size": 43.8, "mean_absolute_difference_in_changes_between_members_as_percent_of_their_mean_size": 39.7}, "rev-vdW-DF2 against r²SCAN+rVV10": {"on_each_member's_sign": {"agree": 5, "disagree": 0}, "on_each_pair's_order": {"agree": 9, "disagree": 0, "too_close_to_tell": 1}, "mean_difference": -0.14, "mean_absolute_difference_as_percent_of_the_mean_size": 9.3, "mean_absolute_difference_in_changes_between_members_as_percent_of_their_mean_size": 30.3}, "HSE06 against r²SCAN+rVV10": {"on_each_member's_sign": {"agree": 5, "disagree": 0}, "on_each_pair's_order": {"agree": 9, "disagree": 1}, "mean_difference": -0.246, "mean_absolute_difference_as_percent_of_the_mean_size": 17.4, "mean_absolute_difference_in_changes_between_members_as_percent_of_their_mean_size": 34.5}}}]}